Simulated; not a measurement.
{"formula": "HfP2S8", "space_group": "P-4n2", "property": "phonon spectrum", "method": {"name": "harmonic phonons by finite displacements in r²SCAN+rVV10", "program": "The DFT code for the forces and phonopy 4.13 for the interpolation, with our own scripts for the force constants and sums", "known_error": "In our tests of r²SCAN on insulators without moments, the highest optical frequency at Γ, without any longitudinal shift, was typically 1.3% from the measured one (91 crystals) and the entropy at 298 K 1.2% (62), with nine in ten within about 6 and 4%, but one soft polar mode was 30% too low."}, "notes": ["The force constants are from frozen waves at 6 distinct wavevectors, on a superlattice that is at least 14 Å across.", "The LO–TO splitting is from Born charges and ε∞ found by perturbation theory with r²SCAN.", "The optical frequencies at Γ are without the shift of the longitudinal modes.", "The sums over the modes are given whether or not the crystal survives to each temperature, and leave out anharmonicity and thermal expansion.", "An instability between the calculated wavevectors could be missed, as could a weak one to a uniform strain.", "The Debye temperature is that of a Debye spectrum with the same mean frequency, and can lie far from the usual one, which rests on the sound waves.", "The dispersion's lines are in the reciprocal axes of the conventional cell, and run from Γ up to the wave that doubles the primitive cell. A point with * is interpolated, which is least sure for the lowest branches, and can make a real mode imaginary. At ζ = 0 the longitudinal modes have their shift for that direction. Only the lowest and the highest modes are listed, and … stands for the rest.", "The values leave out spin–orbit coupling.", "The remaining notes are on the crystal's structure and ground state.", "The gap in r²SCAN+rVV10 is typically 20 to 30% too narrow, by our tests."], "caution": "Some of these results are doubtful; see the notes after them.", "values": {"has_imaginary_modes": null, "highest_frequency_cm-1": 666, "optical_frequencies_at_gamma_cm-1": [18, 18, 41, 52, 52, 57, 63, 66, 66, 78, 81, 83, 84, 90, 90, 95, 95, 101, 101, 106, 113, 114, 114, 116, 120, 122, 125, 125, 131, 139, 144, 144, 146, 147, 147, 148, 149, 153, 158, 159, 159, 160, 166, 166, 171, 176, 180, 186, 189, 189, 195, 195, 197, 205, 205, 210, 215, 215, 215, 219, 219, 220, 221, 221, 225, 227, 227, 234, 234, 236, 236, 239, 243, 248, 248, 256, 258, 261, 265, 265, 271, 277, 284, 287, 287, 290, 291, 291, 303, 306, 306, 311, 315, 385, 385, 388, 388, 388, 391, 391, 393, 413, 413, 468, 468, 478, 478, 526, 528, 537, 539, 544, 547, 548, 563, 566, 566, 572, 572, 589, 589, 635, 640, 643, 643, 649, 649, 656, 658], "highest_longitudinal_frequency_at_gamma_cm-1": 665, "frequencies_at_zone_boundary_cm-1": {"R": [14, 14, 36, 36, 42, 42, 58, 58, 62, 62, 71, 71, 81, 81, 88, 88, 90, 90, 98, 98, 103, 103, 111, 111, 113, 113, 117, 117, 127, 127, 134, 134, 137, 137, 143, 143, 146, 146, 148, 148, 158, 158, 159, 159, 163, 163, 167, 167, 180, 180, 186, 186, 188, 188, 204, 204, 208, 208, 212, 212, 217, 217, 220, 220, 222, 222, 223, 223, 228, 228, 232, 232, 237, 237, 246, 246, 252, 252, 255, 255, 256, 256, 271, 271, 278, 278, 280, 280, 290, 290, 299, 299, 303, 303, 313, 313, 385, 385, 389, 389, 389, 389, 391, 391, 413, 413, 471, 471, 473, 473, 525, 525, 542, 542, 545, 545, 552, 552, 570, 570, 572, 572, 590, 590, 634, 634, 644, 644, 648, 648, 662, 662], "M": [17, 17, 19, 19, 40, 40, 52, 52, 54, 54, 76, 76, 76, 76, 77, 77, 92, 92, 94, 94, 96, 96, 101, 101, 112, 112, 120, 120, 129, 129, 134, 134, 138, 138, 144, 144, 146, 146, 152, 152, 155, 155, 164, 164, 166, 166, 170, 170, 180, 180, 182, 182, 184, 184, 193, 193, 207, 207, 211, 211, 219, 219, 221, 221, 224, 224, 225, 225, 227, 227, 232, 232, 239, 239, 240, 240, 251, 251, 257, 257, 258, 258, 275, 275, 276, 276, 289, 289, 294, 294, 295, 295, 309, 309, 313, 313, 385, 385, 388, 388, 390, 390, 395, 395, 413, 413, 469, 469, 488, 488, 527, 527, 539, 539, 548, 548, 550, 550, 566, 566, 578, 578, 589, 589, 637, 637, 645, 645, 648, 648, 658, 658], "Z": [18, 18, 28, 28, 43, 43, 50, 50, 67, 67, 75, 75, 76, 76, 89, 89, 90, 90, 102, 102, 106, 106, 110, 110, 111, 111, 120, 120, 124, 124, 130, 130, 138, 138, 143, 143, 144, 144, 148, 148, 159, 159, 159, 159, 163, 163, 163, 163, 179, 179, 187, 187, 195, 195, 205, 205, 206, 206, 210, 210, 216, 216, 217, 217, 222, 222, 225, 225, 227, 227, 234, 234, 234, 234, 247, 247, 250, 250, 253, 253, 263, 263, 266, 266, 278, 278, 282, 282, 291, 291, 295, 295, 304, 304, 314, 314, 385, 385, 389, 389, 389, 389, 391, 391, 413, 413, 468, 468, 473, 473, 526, 526, 542, 542, 545, 545, 554, 554, 569, 569, 570, 570, 590, 590, 634, 634, 640, 640, 651, 651, 661, 661], "X": [18, 18, 23, 23, 38, 38, 50, 50, 53, 53, 64, 64, 76, 76, 84, 84, 89, 89, 97, 97, 102, 102, 110, 110, 112, 112, 115, 115, 128, 128, 134, 134, 137, 137, 142, 142, 147, 147, 150, 150, 159, 159, 160, 160, 165, 165, 168, 168, 180, 180, 185, 185, 188, 188, 195, 195, 207, 207, 211, 211, 217, 217, 221, 221, 222, 222, 224, 224, 227, 227, 233, 233, 237, 237, 242, 242, 249, 249, 257, 257, 266, 266, 268, 268, 280, 280, 287, 287, 290, 290, 301, 301, 306, 306, 313, 313, 385, 385, 388, 388, 391, 391, 394, 394, 413, 413, 473, 473, 482, 482, 527, 527, 539, 539, 547, 547, 550, 550, 570, 570, 576, 576, 589, 589, 637, 637, 646, 646, 647, 647, 657, 657], "A": [33, 37, 41, 41, 44, 44, 45, 56, 56, 58, 69, 70, 70, 83, 88, 88, 89, 96, 96, 100, 101, 109, 110, 111, 111, 111, 115, 123, 125, 129, 129, 134, 134, 143, 143, 143, 143, 144, 145, 155, 157, 157, 162, 162, 162, 164, 168, 168, 179, 180, 181, 185, 186, 186, 199, 204, 208, 208, 210, 216, 220, 221, 221, 223, 224, 224, 224, 224, 224, 226, 232, 233, 233, 241, 243, 243, 245, 249, 249, 262, 266, 266, 267, 272, 272, 275, 276, 283, 292, 293, 293, 297, 307, 307, 311, 314, 385, 385, 388, 388, 389, 391, 391, 391, 413, 413, 468, 468, 478, 478, 524, 525, 542, 542, 545, 545, 546, 554, 569, 569, 574, 574, 588, 590, 631, 639, 641, 641, 651, 651, 651, 666]}, "dispersion_cm-1": {"(ζ, 0, 0)": {"ζ = 0": [0, 0, 0, 18, 18, 41, 52, 52, 57, 63, 66, 66, 78, 81, 83, 84, 90, 90, 95, 95, 101, "…", 644, 649, 649, 656, 658], "ζ = 1/4*": [8, 13, 21, 24, 27, 36, 48, 50, 55, 61, 66, 73, 74, 78, 79, "…", 645, 648, 649, 657, 658], "ζ = 1/2": [18, 18, 23, 23, 38, 38, 50, 50, 53, 53, 64, 64, 77, 77, 84, 84, 89, 89, 97, 97, 102, 102, 109, 109, 112, 112, 115, 115, 128, 128, "…", 589, 589, 637, 637, 646, 646, 647, 647, 657, 657]}, "(ζ, ζ, 0)": {"ζ = 0": [0, 0, 0, 18, 18, 41, 52, 52, 57, 63, 66, 66, 78, 81, 83, 84, 90, 90, 95, 95, 101, "…", 644, 649, 649, 656, 658], "ζ = 1/4*": [10, 19, 26, 26, 31, 34, 43, 45, 60, 64, 65, 72, 74, 78, 80, "…", 646, 647, 649, 657, 658], "ζ = 1/2": [17, 17, 19, 19, 40, 40, 52, 52, 54, 54, 76, 76, 76, 76, 77, 77, 92, 92, 94, 94, 96, 96, 101, 101, 112, 112, 120, 120, 129, 129, "…", 589, 589, 637, 637, 645, 645, 648, 648, 658, 658]}, "(0, 0, ζ)": {"ζ = 0": [0, 0, 0, 18, 18, 41, 52, 52, 57, 63, 66, 66, 78, 81, 83, 84, 90, 90, 95, 95, 101, 101, 106, "…", 639, 643, 643, 649, 649, 656, 665], "ζ = 1/4*": [11, 11, 26, 26, 27, 45, 50, 50, 61, 68, 69, 69, 75, 79, 83, 89, 93, 93, 98, 98, 102, 102, "…", 637, 642, 642, 650, 650, 658, 664], "ζ = 1/2": [18, 18, 28, 28, 43, 43, 50, 50, 67, 67, 75, 75, 76, 76, 89, 89, 90, 90, 102, 102, 106, 106, 110, 110, 111, 111, 120, 120, 124, 124, "…", 590, 590, 634, 634, 640, 640, 651, 651, 661, 661]}}, "density_of_states": {"bin_width_cm-1": 40, "percent_of_modes": [4, 7, 11, 12, 9, 14, 9, 8, 0, 6, 2, 3, 0, 6, 5, 2, 5]}, "mean_frequency_cm-1": 269, "mean_frequency_by_element_cm-1": {"Hf": 127, "P": 403, "S": 253}, "debye_temperature_of_the_mean_frequency_K": 516, "widest_gap_cm-1": 70, "branch_groups": [{"branches": 96, "range_cm-1": [0, 315], "kinetic_energy_percent": {"S": 77, "Hf": 12, "P": 10}}, {"branches": 8, "range_cm-1": [385, 395], "kinetic_energy_percent": {"S": 89, "P": 11}}, {"branches": 2, "range_cm-1": [413, 413], "kinetic_energy_percent": {"S": 57, "P": 43}}, {"branches": 4, "range_cm-1": [468, 488], "kinetic_energy_percent": {"P": 54, "S": 46}}, {"branches": 2, "range_cm-1": [524, 528], "kinetic_energy_percent": {"P": 56, "S": 44}}, {"branches": 10, "range_cm-1": [537, 578], "kinetic_energy_percent": {"S": 68, "P": 32}}, {"branches": 2, "range_cm-1": [588, 590], "kinetic_energy_percent": {"P": 57, "S": 43}}, {"branches": 8, "range_cm-1": [631, 666], "kinetic_energy_percent": {"P": 61, "S": 39}}], "zero_point_energy_meV_per_atom": 50.0, "vibrational_free_energy_meV_per_atom": {"50 K": 49, "100 K": 46, "200 K": 32, "298 K": 8, "600 K": -103, "1000 K": -309}, "vibrational_entropy_J_per_K_mol_atoms": {"50 K": 3.2, "100 K": 8.8, "200 K": 19.1, "298 K": 26.9, "600 K": 42.8, "1000 K": 55.2}, "isochoric_heat_capacity_J_per_K_mol_atoms": {"50 K": 5.1, "100 K": 11.4, "200 K": 18.1, "298 K": 21.1, "600 K": 23.8, "1000 K": 24.5}, "isochoric_specific_heat_at_298_K_J_per_g_K": 0.466, "mean_on_site_force_constant_N_per_m": {"Hf": 239, "P": 374, "S": 166}, "rms_displacement_along_one_axis_at_298_K_Å": null, "rms_displacement_along_one_axis_at_0_K_Å": null, "rms_displacement_by_axis_at_298_K_Å": null}, "structure": {"cell": {"a": 12.376, "c": 7.199}, "sites": [["Hf", "4f", 0.095, 0.405, 0.25], ["P", "8i", 0.0745, 0.1688, 0.0764], ["S", "8i", 0.0057, 0.7822, 0.3002], ["S", "8i", 0.0198, 0.8564, 0.8363], ["S", "8i", 0.0577, 0.5606, 0.4887], ["S", "8i", 0.1848, 0.2774, -0.0021]], "relaxed_in": "r²SCAN+rVV10", "starting_structure": "a guess, made by putting other elements into another crystal's structure, and relaxing or resizing it with learned potentials"}, "ground_state": {"method": "r²SCAN+rVV10", "program": "dft", "energy_above_hull_meV_per_atom": 3, "magnetic_order": "none"}, "notes_on_the_results": {"notes": ["The zone's boundary is listed only where a wave doubles the cell. The softest mode there has 55% of its kinetic energy on S, 33% on Hf and 12% on P, and moves the atoms mostly perpendicular to c.", "A mode at Γ or on the zone's boundary is too soft, beside the calculation's noise, to be sure of its frequency or that it's real, so the displacements are unsettled and may be far off, and the sums at 50 to 200 K are less sure than the rest."]}, "run_times": {"this_property": ["r²SCAN+rVV10 single point, 152 runs: from 33 s (44 atoms, 32 k-points) to 3.6 min (88 atoms, 16 k-points) on 16 vCPUs (Intel Xeon), summing to 4.3 h.", "r²SCAN DFPT permittivity and Born charges with their ground state (44 atoms, 16 k-points, further k-points of its own for the field's response): 93 s on 16 vCPUs (Intel Xeon).", "phonopy, phonon spectrum and thermal properties from given force constants (44 atoms): 4 s on 4 vCPUs (AMD EPYC).", "phonopy, phonon density of states from given force constants (44 atoms): 2 s on 4 vCPUs (AMD EPYC).", "phonopy, phonon dispersion from given force constants (44 atoms): 2 s on 4 vCPUs (AMD EPYC).", "Together these used 69 vCPU-hours."]}}